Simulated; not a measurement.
{"formula": "Ca2LaNbO6", "space_group": "Pc", "property": "band gap", "method": {"name": "HSE06, without phonons or spin–orbit coupling, but for the values that name the coupling", "program": "dft"}, "notes": ["HSE06's band edges were sought on its k-mesh, at points where the ground state's bands lie at or near their edges, and where its own levels pointed to a narrower gap. So a place that symmetry doesn't fix is usually taken from those bands, and is only rough.", "Coordinates of k are in the reciprocal axes of the conventional cell."], "structure": {"cell": {"a": 5.658, "b": 5.903, "c": 9.924, "beta": 124.66}, "sites": [["Ca", "2a", 0, 0.1942, 0], ["Ca", "2a", 0.2284, 0.2478, 0.7461], ["La", "2a", 0.461, 0.3036, 0.4913], ["Nb", "2a", 0.7265, 0.2474, 0.2437], ["O", "2a", 0.0674, 0.0676, 0.2998], ["O", "2a", 0.3893, 0.4273, 0.1934], ["O", "2a", 0.4823, 0.0314, 0.6762], ["O", "2a", 0.617, 0.2978, 0.0165], ["O", "2a", 0.8454, 0.1949, 0.4751], ["O", "2a", 0.9694, 0.4706, 0.8139]], "relaxed_in": "r²SCAN", "starting_structure": "a guess, made by putting other elements into another crystal's structure, and relaxing or resizing it with learned potentials"}, "values": {"band_gap_eV": 5.1, "gap_type": "indirect", "valence_top_at": "near k = (0.06, 0.5, 0.14)", "conduction_bottom_at": "Γ", "least_direct_gap_eV": 5.29, "least_direct_gap_at": "Γ", "band_gap_with_spin_orbit_eV": 5.09}, "ground_state": {"method": "r²SCAN", "program": "dft", "energy_above_hull_meV_per_atom": 0, "band_gap_eV": 3.99, "magnetic_order": "none"}, "notes_on_the_results": {"notes": ["The gap with spin–orbit coupling is HSE06's, less the 0.01 eV that the coupling takes from the gap in r²SCAN on this structure."], "on_the_method": {"known_error": "In our tests on 35 oxides of early transition metals to which it gave over 4 eV, HSE06's gap was always wider than the measured one, mostly an edge of absorption, by 1.0 eV on average."}}, "run_times": {"this_property": ["HSE06 single point with band energies (20 atoms, 24 k-points, bands at 7 k-points): 33 s on 16 vCPUs (AMD EPYC).", "r²SCAN+SOC single point with band energies (20 atoms, 36 k-points, with a search for the band edges over many further k-points): 73 s on 16 vCPUs (AMD EPYC).", "Together these used 28 vCPU-minutes.", "Of these, the runs added for a study of the band edges with spin–orbit coupling (methods run: r²SCAN+SOC) used 19 vCPU-minutes.", "A calculation may also rest on runs that weren't added for it."]}}